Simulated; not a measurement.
{"step": "HCl* → Cl* + H*", "face": "MnP-type RhSi(011)", "method": "r²SCAN+rVV10 single points in two plane-wave PAW programs, our DFT code and VASP 6.6.1 (at 600 eV, mostly on its GW or hard potentials, with real-space projectors and from a rough start in RPBE), on a saddle and the minima on its two sides, as rev-vdW-DF2 made them from a learned potential's path. They share the slab of 96 atoms, the k-mesh and the smearing. Both values are without spin, so that they can be compared. rev-vdW-DF2 found no moment at the saddle, though r²SCAN may have a lower, magnetic state. The minima needn't be the lowest states of the reactants and products, and a star marks what is adsorbed. This tests the programs, and says nothing of the functional's own error.", "bonded": {"before": "no bond to the slab", "top": "no bond to the slab", "after": "Cl to 1 Si; H to 2 Rh"}, "top_above_the_minimum_before_it_eV": {"our DFT code": 0.11, "VASP": 0.115, "difference": "0.005 eV, 4.4% of their mean size"}, "top_above_the_minimum_after_it_eV": {"our DFT code": 1.552, "VASP": 1.557, "difference": "0.005 eV, 0.3% of their mean size"}, "run_times": ["r²SCAN+rVV10 single point on a slab in our DFT code, with a search for lower electronic states, 3 runs (98 atoms): 113 to 136 s each on 16 vCPUs (AMD EPYC)."]}